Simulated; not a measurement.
{"formula": "BaHf4(PO4)6", "space_group": "R-3", "property": "orbital make-up of the electronic states", "method": {"name": "r²SCAN, with Löwdin's projections of the states", "program": "our DFT code", "known_error": "In our tests on 61 crystals, our DFT code and VASP agreed within 0.05 eV on a centre and 1 point on a share nine times in ten, but another choice of orbitals often changes a share by 10 to 60% of itself, and typically moves a centre by 0.1 eV, or by 0.3 for an early metal's d and 0.7 for a metal's p."}, "notes": ["Our DFT code projects the states on free atoms' orbitals, made orthogonal by Löwdin's method, and our own script averages over energy, so counts and shares are approximate.", "A shell's centre is the mean energy of the middle 80% of its filled states, over all its element's atoms, and its marks are the means around their 10% and 90% points. Its count includes its share of the bonds, so a formally empty shell has one too.", "What a shell has below the lowest energy that is counted, as in the 2s bands of N, O and F, is left out, so its count can be short.", "Energies are from the valence-band top, and states are counted down to −12 eV, or −17 for Ba 5p. A shell may have gaps between its marks, so its centre is a mean and needn't be a level. Weight in a distant band can pull a mark far out, and the centre too.", "The shares of the highest filled and the lowest empty state are means over any states that are degenerate with them. Those within 0.3 eV can differ, since a flatter band nearby can outweigh that state.", "The rest of the states lies in shells that aren't named, such as most elements' outer s, or in no orbital, as between the atoms. Most metals' empty p shells aren't projected on, so their neighbours' counts and shares take in part of that weight.", "The empty d shell of Ba is projected on for the shares, and not for the counts.", "The d shell of Ba is wide enough to take in part of the neighbours' states, so its weight in the filled states can be too high.", "These states are calculated without spin–orbit coupling, which would split Ba 5p and Hf 5d.", "The remaining notes are on the crystal's structure and ground state.", "The gap in r²SCAN is typically 20 to 30% too narrow, by our tests."], "values": {"filled_shells": {"Ba 5p": {"electrons_per_atom": 6.0, "centre_eV": -10.44, "lower_mark_eV": -10.5, "upper_mark_eV": -9.2}, "Hf 5d": {"electrons_per_atom": 1.7, "centre_eV": -3.8, "lower_mark_eV": -7.2, "upper_mark_eV": -1.1}, "P 3p": {"electrons_per_atom": 1.0, "centre_eV": -4.92, "lower_mark_eV": -6.0, "upper_mark_eV": -2.3}, "O 2p": {"electrons_per_atom": 5.0, "centre_eV": -2.57, "lower_mark_eV": -6.1, "upper_mark_eV": -0.3}}, "shares_within_0.3_eV_of_the_valence_band_top_percent": {"O 2p": 98, "Hf 5d": 1, "the rest": 1}, "shares_within_0.3_eV_of_the_conduction_band_bottom_percent": {"Hf 5d": 69, "O 2p": 9, "P 3p": 6, "Ba 5d": 4, "the rest": 12}, "shares_of_the_highest_filled_state_percent": {"O 2p": 99, "the rest": 1}, "shares_of_the_lowest_empty_state_percent": {"Hf 5d": 50, "Ba 5d": 13, "P 3p": 6, "O 2p": 5, "the rest": 26}}, "structure": {"cell": {"a": 8.625, "c": 24.012}, "sites": [["Ba", "3a", 0, 0, 0], ["Hf", "6c", 0, 0, 0.1508], ["Hf", "6c", 0, 0, 0.3516], ["P", "18f", 0.0037, 0.288, 0.7486], ["O", "18f", -0.0053, 0.8128, 0.9068], ["O", "18f", 0.0223, 0.8194, 0.1982], ["O", "18f", 0.0575, 0.2182, 0.3987], ["O", "18f", 0.0736, 0.2227, 0.7004]], "relaxed_in": "r²SCAN", "starting_structure": "a guess, made by putting other elements into another crystal's structure, and relaxing or resizing it with learned potentials"}, "ground_state": {"method": "r²SCAN", "program": "our DFT code", "energy_above_hull_meV_per_atom": 0, "magnetic_order": "none"}, "notes_on_the_results": {"notes": ["The highest energy at which Ba 5p holds most of the states is −10.41 eV, and the next band begins 0.10 eV above that."]}, "run_times": {"this_property": ["Our DFT code, r²SCAN single point with density of states, 2 runs (35 atoms, 4×4×4 k-mesh, 8×8×8 k-mesh for the density of states): 74 s each on 16 vCPUs (AMD EPYC).", "Of these, the runs added for the analysis of the shells (methods run: r²SCAN) used 20 vCPU-minutes.", "Of these, the runs added for the analysis of the band edges (methods run: r²SCAN) used 20 vCPU-minutes.", "A calculation may also rest on runs that weren't added for it."]}}